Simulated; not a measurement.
{"property": "how strain changes a point defect's energies", "host": "α-Al2O3", "formula": "Al2O3", "defect": "Zn on a site of Al paired with a vacancy of Al", "symbol": "Zn_Al–v_Al", "method": "Plane-wave PAW DFT, in a supercell of 190 sites with one k-point away from Γ, Gaussian smearing of 0.01 eV and no symmetry, at 0 K and without vibrations, dispersion or spin–orbit coupling. Each charge starts from its own lowest site, structure and spin, which a search of many sites, rebonded shapes and random moves had found in r²SCAN and HSE06, without strain and with an older build. HSE06 relaxed the atoms to 0.005 eV/Å without strain, and to 0.01 at each strain of the series. DD-r²SCAN and r²SCAN each moved the atoms again, without strain. Each method has its own lattice and elastic constants, and its cutoff's middle is 510 eV in HSE06, 570 eV in DD-r²SCAN and 570 eV in r²SCAN. DD-r²SCAN is a dielectric-dependent global hybrid on r²SCAN, whose 32.2% of exact exchange is the inverse of r²SCAN's optical permittivity. G₀W₀ gives only the slope of the host's gap, on r²SCAN's orbitals and lattice and among 4×4×4 k-points. Each relaxed cell was searched for lower electronic states, with an open shell's net spin held. A strained one starts from the unstrained structure and magnetic order, so another form may come lower under strain. Dipoles come from the stress less the perfect supercell's, averaged over the defect's own symmetry. Charged formation energies have Kumagai and Oba's correction, with r²SCAN's static permittivity and its slope in the strain. Their dipoles take the band edge's own slope, in place of the program's estimated offset.", "known_error": "Against measurements, and as a share of their mean size, HSE06 missed the volumes of 12 dopants in Si, Ge, GaAs and diamond by 20% on average, the pressure shifts of 16 levels in Si, Ge, GaAs and InP by 19%, and the traceless dipoles of 6 defects in Si and diamond by 26%, with every clear sign right. Most of those levels' shifts are largely the band's own. No other host was checked, and so no oxide or nitride.", "definitions": "Strain and stress are positive in tension. The conventional cell's a lies along x and its b in the plane of x and y, and tensors are listed as xx, yy, zz, yz, xz and xy. The elastic dipole is minus the formation energy's slope in the strain, with the atoms' chemical potentials fixed. The relaxation volume is that energy's slope in the pressure, where 1 Å³ is 6.24 meV/GPa. It's the crystal's change of volume at a fixed number of sites. An atom's listed neighbours are only its nearest, and may leave out bonds that are over about a tenth longer. So these volumes and the series leave out the new site that a vacancy's atom may take elsewhere, which its formation volume and enthalpy would include. A charged defect's values depend on where its electrons go, and have the Fermi level tied to the valence band's top unless they name the conduction band. Where a strain splits either edge, dipoles and slopes take its mean, while the series takes the highest valence state and the lowest conduction one. Under biaxial strain the crystal is a film on the named plane with a free face, and under uniaxial stress a bar along the named direction with free sides, both by linear elasticity. Slopes are for the printed orientation under each equivalent plane or direction. The series takes at each sign the one that lowers the energy most, as if the defect could turn. Each charge is oriented and turned by itself, so the difference of two charges' printed slopes needn't be a level's. The values hold only for the printed form and its copies under the host's symmetry. Any form on an unlike site or along an unlike bond wasn't strained, though it can lie close in energy and have slopes of the other sign.", "notes": ["At the charge -1: Another spin lay close in the search, so the spin is uncertain.", "At the charge -3: In the search this pair lay above its separated parts at every Fermi level, so it isn't bound, and would last only while they can't move.", "By the search it can also take the charge -4, 0, +1 and +2, at which it wasn't strained.", "All the methods share a supercell and k-point that needn't have the host's symmetry. Where an unpaired electron has nearly equal orbitals to choose from, that can pick one or turn the dipole."], "host_crystal": {"space_group": "R-3c", "a_b_c_Å": {"HSE06": [4.753, 4.753, 12.98], "DD-r²SCAN": [4.719, 4.719, 12.89], "r²SCAN": [4.759, 4.759, 12.996]}, "volume_per_atom_Å3": {"HSE06": 8.46, "DD-r²SCAN": 8.29, "r²SCAN": 8.5}, "bulk_modulus_GPa": {"HSE06": 258, "DD-r²SCAN": 277, "r²SCAN": 255}, "elastic_constants_in_HSE06_GPa": {"C11": 500, "C12": 166, "C13": 121, "C14": 21, "C24": -21, "C33": 503, "C44": 150, "C56": 21, "C66": 167}, "band_gap_eV": {"HSE06": 8.17, "DD-r²SCAN": 10.51, "r²SCAN": 7.15}, "gap_under_pressure_meV_per_GPa": {"HSE06": 51.3, "DD-r²SCAN": 50.2, "r²SCAN": 49.6, "G₀W₀": 56.8}, "dipole_to_add_per_unit_charge_for_the_conduction_band_in_HSE06_eV": [17.6, 17.6, 5.3, 0.0, 0.0, 0.0]}, "states": [{"charge": -1, "net_spin_μB": 3, "structure_in_HSE06": {"point_group_within_0.04_Å": "1", "in_words": "One Zn has 3 O at 1.92 to 1.94 Å and 3 O at 2.13 to 2.17 Å, and lies 0.16 Å from a site of Al, which in the perfect crystal has 6 neighbours at a mean 1.91 Å. A site of Al, which in the perfect crystal has 6 neighbours at a mean 1.91 Å, is empty, with 6 O at 1.92 to 2.11 Å from its middle. The largest moments, in μB, are 0.72 on O, 0.72 on O and 0.70 on O.", "nearest_atoms_Å": ["Zn 1.20 -0.69 1.16", "O -0.28 -0.82 -0.38", "O 2.97 -0.80 1.88", "O 0.16 -2.17 1.87", "O 0.39 0.94 1.84", "O -3.06 0.57 -0.29", "O -0.37 2.38 -0.29", "O -1.94 -0.66 -2.55", "O -1.98 2.01 -2.57", "O 0.35 0.69 -2.59", "O 1.92 -1.95 -0.39", "O 1.92 0.64 -0.39"]}, "Bader_charges_and_volumes_in_HSE06": "Zn +1.40 e and 7.9 Å³; the perfect host's Al +2.59 e and 3.1 Å³; the perfect host's O -1.72 e and 12.0 Å³", "elastic_dipole_eV": {"HSE06": [17.6, 17.8, 10.0, 1.1, -1.8, 0.7], "DD-r²SCAN": [18.6, 18.6, 9.8, 1.5, -1.5, 0.8], "r²SCAN": [14.4, 15.2, 7.0, 0.4, -2.1, 0.8]}, "relaxation_volume_Å3": {"HSE06": 9.3, "DD-r²SCAN": 9.0, "r²SCAN": 7.6}, "relaxation_volume_with_the_Fermi_level_at_the_conduction_band_Å3": {"HSE06": 1.1, "DD-r²SCAN": 0.9, "r²SCAN": -0.4}, "slopes_of_the_formation_energy": {"meV_per_%_of_biaxial_strain": {"(0 0 1)": {"HSE06": -306, "DD-r²SCAN": -325, "r²SCAN": -263}}, "meV_per_%_of_strain_under_uniaxial_stress": {"[1 0 0]": {"HSE06": -104, "DD-r²SCAN": -112, "r²SCAN": -87}, "[0 1 0]": {"HSE06": -98, "DD-r²SCAN": -105, "r²SCAN": -83}, "[1 1 0]": {"HSE06": -120, "DD-r²SCAN": -128, "r²SCAN": -108}}}}, {"charge": -2, "net_spin_μB": 2, "structure_in_HSE06": {"point_group_within_0.04_Å": "1", "in_words": "One Zn has 3 O at 1.92 to 1.94 Å and 3 O at 2.12 to 2.19 Å, and lies 0.18 Å from a site of Al, which in the perfect crystal has 6 neighbours at a mean 1.91 Å. A site of Al, which in the perfect crystal has 6 neighbours at a mean 1.91 Å, is empty, with 6 O at 1.98 to 2.11 Å from its middle. The largest moments, in μB, are 0.73 on O, 0.72 on O and 0.11 on O.", "nearest_atoms_Å": ["Zn 1.19 -0.69 1.17", "O 2.98 -0.80 1.87", "O 0.17 -2.18 1.87", "O 0.39 0.94 1.84", "O -0.24 -0.85 -0.38", "O -2.95 0.55 -0.27", "O -0.37 2.38 -0.30", "O -1.93 -0.65 -2.60", "O -1.96 2.03 -2.61", "O 0.36 0.69 -2.60", "O 1.92 -1.95 -0.40", "O 1.93 0.65 -0.40"]}, "Bader_charges_and_volumes_in_HSE06": "Zn +1.39 e and 7.9 Å³", "elastic_dipole_eV": {"HSE06": [22.5, 20.9, 6.7, 0.6, -2.1, 1.4], "DD-r²SCAN": [23.6, 21.9, 6.8, 0.5, -1.8, 1.1], "r²SCAN": [18.8, 19.1, 3.8, 0.4, -2.2, 0.8]}, "relaxation_volume_Å3": {"HSE06": 10.2, "DD-r²SCAN": 9.9, "r²SCAN": 8.5}, "relaxation_volume_with_the_Fermi_level_at_the_conduction_band_Å3": {"HSE06": -6.2, "DD-r²SCAN": -6.2, "r²SCAN": -7.4}, "slopes_of_the_formation_energy": {"meV_per_%_of_biaxial_strain": {"(0 0 1)": {"HSE06": -402, "DD-r²SCAN": -422, "r²SCAN": -361}}, "meV_per_%_of_strain_under_uniaxial_stress": {"[1 0 0]": {"HSE06": -150, "DD-r²SCAN": -159, "r²SCAN": -125}, "[0 1 0]": {"HSE06": -117, "DD-r²SCAN": -128, "r²SCAN": -116}, "[1 1 0]": {"HSE06": -155, "DD-r²SCAN": -160, "r²SCAN": -141}}}}, {"charge": -3, "net_spin_μB": 1, "structure_in_HSE06": {"point_group_within_0.04_Å": "1", "in_words": "One Zn has 6 O at 1.93 to 2.17 Å and 1 Al at 2.66 Å, and lies on a site of Al, which in the perfect crystal has 6 neighbours at a mean 1.91 Å. One Al lies between the sites, with 6 O at 1.85 to 1.95 Å. A site of Al, which in the perfect crystal has 6 neighbours at a mean 1.91 Å, is empty, with 3 O at 1.90 to 1.92 Å and 3 O at 2.10 to 2.13 Å from its middle. A site of Al, which in the perfect crystal has 6 neighbours at a mean 1.91 Å, is empty, with 3 O at 1.90 to 1.91 Å and 3 O at 2.11 Å from its middle. The largest moments, in μB, are 0.74 on O.", "nearest_atoms_Å": ["Al -0.56 -0.33 -0.63", "Zn 1.69 1.01 1.84", "O 0.31 1.03 0.29", "O 1.08 -0.47 -1.59", "O 0.17 -1.81 0.38", "O -1.48 -1.71 -1.57", "O -2.21 -0.22 0.36", "O -1.32 1.15 -1.61", "O 0.93 -0.45 2.83", "O 1.03 2.64 2.67", "O 3.56 0.90 2.67", "O -1.31 0.98 2.77", "O -1.32 -1.66 2.78", "O 2.61 -0.26 0.43", "O 0.20 -1.68 -3.96", "O -2.11 -0.33 -3.96", "O 0.21 0.99 -3.97", "O 2.56 2.37 0.39", "Al 1.84 1.07 -0.81"]}, "Bader_charges_and_volumes_in_HSE06": "Zn +1.41 e and 8.0 Å³; Al +2.58 e and 3.2 Å³", "elastic_dipole_eV": {"HSE06": [24.3, 27.8, 9.0, -1.5, -1.7, -0.5], "DD-r²SCAN": [25.3, 28.6, 8.9, -1.7, -1.6, -0.4], "r²SCAN": [22.4, 24.4, 6.3, -0.2, -0.5, -1.2]}, "relaxation_volume_Å3": {"HSE06": 12.4, "DD-r²SCAN": 11.9, "r²SCAN": 10.9}, "relaxation_volume_with_the_Fermi_level_at_the_conduction_band_Å3": {"HSE06": -12.2, "DD-r²SCAN": -12.3, "r²SCAN": -13.0}, "slopes_of_the_formation_energy": {"meV_per_%_of_biaxial_strain": {"(0 0 1)": {"HSE06": -478, "DD-r²SCAN": -496, "r²SCAN": -437}}, "meV_per_%_of_strain_under_uniaxial_stress": {"[1 0 0]": {"HSE06": -148, "DD-r²SCAN": -157, "r²SCAN": -142}, "[0 1 0]": {"HSE06": -180, "DD-r²SCAN": -186, "r²SCAN": -173}, "[1 1 0]": {"HSE06": -174, "DD-r²SCAN": -182, "r²SCAN": -148}}}}], "levels": [{"transition": "(-1/-2)", "above_the_valence_band_eV": {"HSE06": 1.81, "DD-r²SCAN": 2.89, "r²SCAN": 1.17}, "growth_of_its_distance_from_the_valence_band_meV_per_GPa": {"HSE06": 6, "DD-r²SCAN": 6, "r²SCAN": 6}, "growth_of_its_distance_from_the_conduction_band_meV_per_GPa": {"HSE06": 46, "DD-r²SCAN": 44, "r²SCAN": 44}}, {"transition": "(-2/-3)", "notes": ["These charges' lowest forms are different centres, on unlike sites, along unlike axes or with their parts exchanged. So this level and its shifts hold only if the defect can move from one to the other."], "above_the_valence_band_eV": {"HSE06": 1.94, "DD-r²SCAN": 3.04, "r²SCAN": 1.34}, "growth_of_its_distance_from_the_valence_band_meV_per_GPa": {"HSE06": 14, "DD-r²SCAN": 12, "r²SCAN": 15}, "growth_of_its_distance_from_the_conduction_band_meV_per_GPa": {"HSE06": 37, "DD-r²SCAN": 38, "r²SCAN": 35}}], "agreement_of_the_methods": "Each of the defect's volumes and slopes has 3 methods. Of the 22 that aren't close to zero, they differ on the sign of 1 (the volume of the charge -1 at the conduction band), and their range is a median 15% of the largest size. They agree on the order of the charges' volumes.", "series_in_HSE06": {"hydrostatic_pressure": {"volume_change_%": [-1.5, 0.0, 1.5], "pressure_GPa": [3.99, 0.0, -3.74], "band_gap_eV": [8.369, 8.17, 7.973], "charge_-1": {"change_in_formation_energy_meV": [215, 0, -233], "mean_distance_from_Zn_to_its_5_nearest_O_Å": [2.008, 2.016, 2.025], "mean_distance_from_an_empty_site_of_Al_to_its_neighbours_Å": [2.027, 2.054, 2.081]}, "charge_-2": {"change_in_formation_energy_meV": [237, 0, -252], "mean_distance_from_Zn_to_its_5_nearest_O_Å": [2.002, 2.013, 2.024], "mean_distance_from_an_empty_site_of_Al_to_its_neighbours_Å": [2.034, 2.056, 2.078]}, "charge_-3": {"change_in_formation_energy_meV": [285, 0, -299], "mean_distance_from_Zn_to_its_5_nearest_O_Å": [2.01, 2.022, 2.034], "mean_distance_from_an_empty_site_of_Al_to_its_neighbours_less_any_that_has_left_its_site_Å": [1.993, 2.009, 2.025]}, "(-1/-2)_above_the_valence_band_eV": [1.837, 1.815, 1.796], "(-2/-3)_between_different_centres_above_the_valence_band_eV": [1.988, 1.941, 1.894]}, "biaxial_strain_on_(0 0 1)": {"strain_%": [-2.0, -1.0, 0.0, 1.0, 2.0], "stress_GPa": [-13.01, -6.29, 0.0, 5.88, 11.37], "volume_change_per_unit_strain": 1.52, "band_gap_eV": [8.594, 8.408, 8.17, 7.843, 7.519], "rise_of_the_valence_top_beyond_its_mean_slope_meV": [222, 88, 0, -2, -6], "charge_-1": {"change_in_formation_energy_meV": [295, 196, 0, -326, -686], "mean_distance_from_Zn_to_its_5_nearest_O_Å": [1.992, 2.003, 2.016, 2.029, 2.043], "mean_distance_from_an_empty_site_of_Al_to_its_neighbours_Å": [2.005, 2.029, 2.054, 2.077, 2.1]}, "charge_-2": {"change_in_formation_energy_meV": [267, 204, 0, -418, -866], "mean_distance_from_Zn_to_its_5_nearest_O_Å": [1.985, 1.999, 2.013, 2.027, 2.041], "mean_distance_from_an_empty_site_of_Al_to_its_neighbours_Å": [2.012, 2.034, 2.056, 2.078, 2.099]}, "charge_-3": {"change_in_formation_energy_meV": [192, 188, 0, -483, -992], "mean_distance_from_Zn_to_its_5_nearest_O_Å": [1.996, 2.008, 2.022, 2.035, 2.049], "mean_distance_from_an_empty_site_of_Al_to_its_neighbours_less_any_that_has_left_its_site_Å": [1.982, 1.996, 2.009, 2.023, 2.036]}, "(-1/-2)_above_the_valence_band_eV": [1.786, 1.823, 1.815, 1.722, 1.634], "(-2/-3)_between_different_centres_above_the_valence_band_eV": [1.866, 1.925, 1.941, 1.875, 1.815]}, "uniaxial_stress_along_[1 0 0]_unless_another_is_named": {"strain_%": [-1.0, 0.0, 1.0], "stress_GPa": [-4.3, 0.0, 4.23], "volume_change_per_unit_strain": 0.53, "band_gap_eV": [8.242, 8.17, 8.053], "rise_of_the_valence_top_beyond_its_mean_slope_meV": [40, 0, 0], "charge_-1": {"direction": ["[0 1 0]", null, "[1 1 0]"], "change_in_formation_energy_meV": [49, 0, -130], "mean_distance_from_Zn_to_its_5_nearest_O_Å": [2.01, 2.016, 2.019], "mean_distance_from_an_empty_site_of_Al_to_its_neighbours_Å": [2.046, 2.054, 2.064]}, "charge_-2": {"direction": ["[0 1 0]", null, "[1 1 0]"], "change_in_formation_energy_meV": [28, 0, -163], "mean_distance_from_Zn_to_its_5_nearest_O_Å": [2.006, 2.013, 2.017], "mean_distance_from_an_empty_site_of_Al_to_its_neighbours_Å": [2.05, 2.056, 2.066]}, "charge_-3": {"direction": ["[1 0 0]", null, "[0 1 0]"], "change_in_formation_energy_meV": [18, 0, -184], "mean_distance_from_Zn_to_its_5_nearest_O_Å": [2.018, 2.022, 2.029], "mean_distance_from_an_empty_site_of_Al_to_its_neighbours_less_any_that_has_left_its_site_Å": [2.005, 2.009, 2.014]}, "(-1/-2)_above_the_valence_band_eV": [1.794, 1.815, 1.781], "(-2/-3)_between_different_centres_above_the_valence_band_eV": [1.931, 1.941, 1.92]}}, "run_times": ["HSE06 relaxation and search for lower states of the perfect supercell, in the DFT code (190 atoms): 35 s on one H200.", "HSE06 relaxation and search for lower states, in the DFT code, 3 runs (189 atoms): 39 to 53 s each on one H100.", "HSE06 relaxations and searches for lower states under strain of the perfect supercell, in the DFT code (190 atoms): 43 s on one H100.", "HSE06 relaxations and searches for lower states under strain of the perfect supercell, in the DFT code, 4 runs (190 atoms): 38 to 74 s each on one H200.", "HSE06 relaxations and searches for lower states under strain, in the DFT code, 3 runs (189 atoms): 183 to 245 s each on one H100.", "DD-r²SCAN relaxation and search for lower states of the perfect supercell, in the DFT code (190 atoms): 36 s on one H200.", "DD-r²SCAN relaxation and search for lower states, in the DFT code, 3 runs (189 atoms): 44 to 78 s each on one H100.", "r²SCAN relaxation and search for lower states of the perfect supercell, in the DFT code (190 atoms): 118 s on 8 vCPUs (AMD EPYC).", "r²SCAN relaxation and search for lower states, in the DFT code, 3 runs (189 atoms): 289 to 492 s each on 8 vCPUs (AMD EPYC 9755)."]}